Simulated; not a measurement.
{"formula": "LaY3Al4O12", "space_group": "R32", "property": "effective masses", "method": {"name": "r²SCAN without spin–orbit coupling or phonons, as the bare bands' conductivity masses, averaged over each edge's carriers at 300 K", "program": "The DFT code and BoltzTraP2 26.3.1", "known_error": "In our tests against HSE06 with spin–orbit coupling, r²SCAN's mean masses were 8% off for the electrons of 12 semiconductors and 13% off for the holes of nine, which were mostly too light."}, "notes": ["A carrier's mass is the harmonic mean over directions.", "The distance to the next band is the least at one k-point, among the states within 0.1 eV of the edge.", "The calculated cell is nearly 2 copies of a smaller one. That folds the bands, so the next band can be the same one, brought from another wavevector.", "The remaining notes are on the crystal's structure and ground state.", "The gap in r²SCAN is typically 20 to 30% too narrow, by our tests."], "structure": {"cell": {"a": 5.29, "c": 25.536}, "sites": [["La", "3a", 0, 0, 0], ["Y", "3b", 0, 0, 0.5], ["Y", "6c", 0, 0, 0.2491], ["Al", "6c", 0, 0, 0.1258], ["Al", "6c", 0, 0, 0.3757], ["O", "9d", 0.4523, 0, 0], ["O", "9e", 0.4273, 0, 0.5], ["O", "18f", 0.0031, 0.5731, 0.2485]], "relaxed_in": "r²SCAN", "starting_structure": "a guess, made by putting other elements into another crystal's structure, and relaxing or resizing it with learned potentials"}, "values": {"electron_mass_mₑ": 2.0, "electron_masses_by_direction_mₑ": {"in the ab plane": 2.2, "along c": 1.6}, "electron_density_of_states_mass_mₑ": 3.2, "effective_density_of_conduction_states_at_300_K_per_cm3": 1.4e+20, "distance_to_the_next_conduction_band_eV": 0.0, "hole_mass_mₑ": 1.7, "hole_masses_by_direction_mₑ": {"in the ab plane": 2.5, "along c": 1.0}, "hole_density_of_states_mass_mₑ": 3.1, "effective_density_of_valence_states_at_300_K_per_cm3": 1.4e+20, "distance_to_the_next_valence_band_eV": 0.13}, "ground_state": {"method": "r²SCAN", "program": "dft", "energy_above_hull_meV_per_atom": 30, "magnetic_order": "none"}, "run_times": {"this_property": ["r²SCAN single point with band energies, 2 runs (20 atoms, 49 k-points): 11 s (bands at 1 k-point) and 18 s (bands at 35 k-points) on 4 vCPUs (AMD EPYC).", "r²SCAN single point with band energies, 5 runs (20 atoms, 49 k-points): from 10 s (bands at 58 k-points) to 26 s (bands at 320 k-points) on 16 vCPUs (AMD EPYC), summing to 1.7 min.", "BoltzTraP2, band interpolation and Boltzmann transport (20 atoms, 9 bands, 523 irreducible k-points): 16 s on 4 vCPUs (AMD EPYC).", "Together these used 30 vCPU-minutes."]}}